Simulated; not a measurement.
{"formula": "Cs2RbCmF6", "space_group": "Fm-3m", "property": "magnetic ground state among collinear orders", "method": {"name": "r²SCAN", "program": "dft", "known_error": "On compounds of Ce, Yb and the actinides in our tests, it told rightly whether a magnet has a net moment or is an antiferromagnet in 29 of 41, and gave moments to 30 of 43 that have no magnetic order."}, "notes": ["The moments are spins alone, and a site's is that within a sphere whose radius is about 0.4 of its atom's shortest bond.", "The values with spin–orbit coupling rest on a further run, with no atom moved and the spins started along c. All the others leave it out.", "Nearly all the compounds of Cm from which the hull is built are copies of like elements' compounds, so a missing competing phase is likelier than usual.", "The gap of a halide in r²SCAN is typically 25 to 35% too narrow, by our tests.", "With spin–orbit coupling a gap in r²SCAN is usually too narrow, so it needn't be nearer the real one than the gap without."], "caution": "Some of these results are doubtful; see the notes after them.", "structure": {"cell": {"a": 9.838}, "sites": [["Cs", "8c", 0.25, 0.25, 0.25], ["Rb", "4a", 0, 0, 0], ["Cm", "4b", 0.5, 0.5, 0.5], ["F", "24e", 0.2701, 0, 0]], "relaxed_in": "r²SCAN", "starting_structure": "a guess, made by putting other elements into another crystal's structure, with its cell estimated from like compounds, by learned potentials and a fit to DFT's volumes"}, "values": {"magnetic_order": "ferromagnetic", "kind_of_order_is_decided_in_this_method": false, "net_moment_μB_per_formula_unit": 7.0, "magnetisation_T": 0.34, "site_moments_μB": {"Cm": 6.34}, "with_spin_orbit": {"sizes_of_spin_moments_μB": {"Cm": 6.16}, "net_spin_moment_μB_per_formula_unit": 6.83}, "without_it_on_the_same_k_points": {"sizes_of_spin_moments_μB": {"Cm": 6.34}, "net_spin_moment_μB_per_formula_unit": 7.0}, "list_of_orders": [{"order": "spins opposed in half of the Cm–Cm pairs at 6.96 Å", "energy_meV_per_magnetic_atom": -0.1}, {"order": "spins opposed in 2/3 of the Cm–Cm pairs at 6.96 Å", "energy_meV_per_magnetic_atom": 0.0}, {"order": "parallel spins", "energy_meV_per_magnetic_atom": 0}]}, "ground_state": {"method": "r²SCAN", "program": "dft", "energy_above_hull_meV_per_atom": 37}, "notes_on_the_results": {"notes": ["By their coarse meshes of k-points, the list's energies can be several meV off.", "The lowest orders that were compared lie within 1 meV per magnetic atom of each other, so in this method the crystal would order only below about 10 K, if at all, unless other pairs of spins couple more strongly.", "The magnetic order is undecided, since the lowest states are too close to rank with confidence. One of them has opposed spins and no net moment, and the values are for another.", "This is the lowest state found from three collinear starts. The list's distances and energies, per Cm, are from rougher runs with fewer k-points, on the structure relaxed from parallel spins. With the full k-points, and relaxed only where that promised a gain, the best other state lies within 0.1 meV per Cm of it. The gap depends on the order: in r²SCAN and on the same k-points, another state, with opposed spins and no net moment, has a gap that is 0.08 eV wider."]}}